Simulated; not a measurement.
{"material": "Cmcm HfGe₂(021) on I-43d Th₃Sb₄(110)", "family": "metals on semiconductors and insulators", "design": {"substrate": "Th3Sb4", "film": "HfGe2", "fit": 1}, "method": "One abrupt interface between two stoichiometric slabs in vacuum, at 0 K, with the film strained to the substrate. Indices are on the axes of each space group's standard setting. Each crystal was relaxed beforehand in r²SCAN+rVV10 in VASP. The learned potential PET-MAD ranked its faces and endings, and with D3 chose the arrangement, and but for magnetic metals and some other magnets set the film's thinning and inner displacements and each slab's far face, which DFT holds as they are. r²SCAN+rVV10 in our DFT code (PAW, 480 eV, dipole correction) relaxed up to 6 Å on each side of the interface, and the same atoms of each slab alone, for up to three pairs of endings. The values are those of the pair with the highest work of separation less the cost of its two cuts, which is the potential's less what the bare slabs gain in DFT. Band edges are those of the unstrained bulk crystals in HSE06, plus any spin–orbit shift from r²SCAN in VASP, lined up by the atoms' potentials in each slab's middle, and followed to the interface along any field there.", "check_against_measurements": {"summary": "The barriers were compared with published measurements on 249 pairs, whatever face was measured and with a pair's two barriers related by its measured gap, and were 0.45 eV off for electrons and 0.53 for holes (root mean square), with the largest misses on wide gaps. Their differences between two substrates under one metal beat predicting none, though for electrons only narrowly without the gaps of over 5 eV, but those between two metals on one substrate didn't: they were 0.44 eV off against 0.38, though 70% of those measured at 0.2 eV or more had the right sign. The works were compared with those of 62 pairs, mostly from liquid drops on ceramics or glass and then raised by 28% (the median by which the solid metals' calculated surface energies exceed their liquids' measured surface tensions), and were 0.76 J/m² too high on average, most of all on nitrides, SiC and diamond, and their differences were worse than predicting none (1.04 against 0.54 J/m²). The dipole is unchecked. Where two metals' barriers were calculated to differ by 0.65 eV or more, the measured difference was typically a third of that, so a ranking of metals is the calculation's, and may not hold in real contacts. The 25 electron barriers that were calculated at 0.6 eV or less, with 1.5 eV or more for holes, were 0.5 eV too low on average. About a fifth of the library was added after this comparison: most of its magnets, ordered alloys and semimetals, every crystal of over 24 atoms, and those with Pr, Nd or a noble gas. Eleven electron barriers with those metals, seven of them Cr's, were then 0.77 eV off, or 0.43 without Cr on BN, which was 2.2 eV too low. Three more were stopped unfinished.", "properties": {"electron barrier": {"bar": "missed, with an error in a change of substrate of 0.63 eV, against a bar of 0.40 and 1.31 for predicting no change", "least_change_taken_as_resolved": "0.65 eV"}, "hole barrier": {"bar": "missed, with an error in a change of substrate of 0.80 eV, against a bar of 0.40 and 1.71 for predicting no change", "least_change_taken_as_resolved": "0.8 eV"}}, "failed": {"a barrier's change between two metals on one substrate": "an error of 0.44 eV, against a bar of 0.40 and 0.38 for predicting no change", "work of separation": "an error in a change of 1.04 J/m², against a bar of 0.45 and 0.54 for predicting no change"}}, "known_limit": "Against measurements of liquid metals on crystals with a gap, this method's works of separation did worse than predicting no change. They are those of ideal, clean faces, and can be many times the measured ones, above all on diamond, SiC and nitrides.", "warnings": ["Nothing tests how far the two crystals would react in time, or whether this interface could be grown. Other faces, endings or oxygen contents can give very different values."], "caution": "Some of these results are doubtful; see the notes after them.", "substrate": {"formula": "Th3Sb4", "space_group": "I-43d", "lattice_lengths_A": [9.432, 9.432, 9.432], "face": "(110)", "cells_in_the_ending": 1, "outer_planes_before_relaxing": "Sb, ThSb at 0.9 Å, Th at 1.7 Å, ThSb at 2.4 Å (the cut goes through a plane of Sb₂, and leaves it partly filled, with Sb)", "on_the_relaxed_bare_face": "each element's outermost atom lies at a depth of 0.0 Å for Sb and 1.0 Å for Th", "hse06_gap_eV": 0.14, "r2scan_rvv10_gap_without_spin_orbit_coupling_eV": 0.24, "spin_orbit_coupling_included": true, "bare_ionisation_energy_eV": 4.6, "bare_electron_affinity_eV": 4.47}, "film": {"formula": "HfGe2", "space_group": "Cmcm", "lattice_lengths_A": [3.78, 14.938, 3.733], "face": "(021)", "cells_in_the_ending": 1, "outer_planes_before_relaxing": "Ge, Ge at 0.4 Å, Hf₂ at 1.2 Å, Ge at 2.1 Å", "on_the_relaxed_bare_face": "each element's outermost atom lies at a depth of 0.0 Å for Ge and 1.1 Å for Hf", "note": "The lattice lengths are the unstrained crystal's, and the bare levels the strained film's.", "bare_work_function_eV": 4.7}, "fit": "4 cells of HfGe₂(021) on 2 of Th₃Sb₄(110), with [11-2] along [1-1-1], in 125.8 Å² and 194 atoms; the film is strained by +4.7% and −4.8% in the plane and −0.1% along its normal", "values": {"electron_barrier_eV": -0.13, "hole_barrier_eV": 0.27, "work_of_separation_J_per_m2": 1.54, "shortest_distance_across_A": 2.67, "interface_dipole_eV": 0.36}, "standard_errors": {"electron_barrier_eV": 0.2, "hole_barrier_eV": 0.2, "interface_dipole_eV": 0.2}, "definitions": {"electron_barrier_eV": "The substrate's conduction edge less the Fermi level.", "hole_barrier_eV": "The Fermi level less the substrate's valence edge.", "work_of_separation_J_per_m2": "The energy to part the interface into two relaxed slabs, with the film still strained.", "shortest_distance_across_A": "The shortest distance between an atom of the substrate and one of the film.", "interface_dipole_eV": "How far joining raises the film's levels against the substrate's, from where a common vacuum level puts them.", "standard_errors": "Rough allowances for tied endings, a field in a slab, charge in r²SCAN's bands or a semimetal's gap on the k-mesh. They aren't statistical, and leave out the method's own error."}, "search": ["the learned potential PET-MAD, with D3's dispersion, relaxed 32 placings, and has a work of separation of 1.74 J/m² for this one", "Th₃Sb₄ ends, before relaxing and in one cell of its face, in Sb, ThSb at 0.9 Å, Th at 1.7 Å, ThSb at 2.4 Å (the cut goes through a plane of Sb₂, and leaves it partly filled, with Sb)", "HfGe₂ ends, before relaxing and in one cell of its face, in Ge, Ge at 0.4 Å, Hf₂ at 1.2 Å, Ge at 2.1 Å"], "other_endings": [], "bonding": "shortest distance across 2.67 Å (Ge–Sb, the film's atom first); contacts within 1.17 times their covalent radii and 0.7 Å of both atoms' shortest: Ge–Sb 4.0 per nm² at 2.67–3.01 Å, Ge–Th 10.3 per nm² at 2.88–3.44 Å, Hf–Sb 7.2 per nm² at 2.89–3.29 Å, Hf–Th 1.6 per nm² at 3.37–3.44 Å", "structure": {"cell_A": [[8.169, 0.0, 0.0], [2.723, 15.403, 0.0], [0.0, 0.0, 50.4]], "symbols": "Sb Th Sb Th Sb Th Sb Sb Th Sb Th Sb Th Sb Sb Th Sb Th Sb Th Sb Sb Th Sb Th Sb Th Sb Sb Th Sb Th Sb Th Sb Sb Th Sb Th Sb Th Sb Sb Th Sb Th Sb Th Sb Sb Th Sb Th Sb Th Sb Sb Th Sb Th Sb Th Sb Sb Th Sb Th Sb Th Sb Sb Th Sb Th Sb Th Sb Sb Th Sb Th Sb Th Sb Sb Th Sb Th Sb Th Sb Sb Th Sb Th Sb Th Sb Ge Ge Hf Hf Ge Ge Ge Ge Hf Hf Ge Ge Ge Ge Hf Hf Ge Ge Ge Ge Hf Hf Ge Ge Ge Ge Hf Hf Ge Ge Ge Ge Hf Hf Ge Ge Ge Ge Hf Hf Ge Ge Ge Ge Hf Hf Ge Ge Ge Ge Hf Hf Ge Ge Ge Ge Hf Hf Ge Ge Ge Ge Hf Hf Ge Ge Ge Ge Hf Hf Ge Ge Ge Ge Hf Hf Ge Ge Ge Ge Hf Hf Ge Ge Ge Ge Hf Hf Ge Ge Ge Ge Hf Hf Ge Ge", "substrate_atoms": 98, "positions_from_the_learned_potential_A": [[1.76, 0.18, 6.96], [1.97, 7.52, 8.0], [6.0, 2.66, 7.84], [6.0, 5.68, 8.77], [2.9, 4.56, 8.94], [0.72, 2.25, 9.27], [2.8, 0.01, 10.37], [6.89, 0.05, 10.33], [4.75, 2.5, 11.0], [7.29, 4.38, 11.32], [2.07, 5.74, 11.86], [1.8, 2.54, 12.5], [6.13, 7.22, 12.73], [5.88, 0.7, 13.57], [4.52, 4.55, 13.57], [7.49, 3.37, 14.4], [8.6, 6.39, 14.63], [3.4, 1.93, 15.23], [0.43, 0.62, 15.84], [3.4, 6.26, 16.07], [5.5, 3.85, 16.9], [1.42, 3.85, 16.9], [7.49, 6.26, 17.73], [4.52, 0.62, 17.97], [7.49, 1.93, 18.57], [4.52, 6.39, 19.17], [3.4, 3.37, 19.4], [8.6, 4.55, 20.24], [1.8, 0.7, 20.24], [2.04, 7.22, 21.07], [5.88, 2.54, 21.3], [6.13, 5.78, 21.9], [3.16, 4.47, 22.51], [0.68, 2.41, 22.74], [2.78, 0.0, 23.57], [6.86, 0.0, 23.57], [4.76, 2.41, 24.4], [7.2, 4.47, 24.56], [2.0, 5.77, 25.19], [1.74, 2.47, 25.81], [6.06, 7.24, 26.08], [5.91, 0.79, 26.84], [4.45, 4.61, 26.81], [7.44, 3.44, 27.61], [8.46, 6.46, 27.86], [3.35, 1.96, 28.47], [0.79, 0.06, 29.28], [2.99, 5.96, 29.33], [5.37, 3.87, 29.99], [7.21, 7.89, 6.96], [7.42, 15.23, 8.0], [3.28, 10.37, 7.84], [3.28, 13.38, 8.77], [8.34, 12.26, 8.94], [6.16, 9.95, 9.27], [8.24, 7.71, 10.37], [4.16, 7.75, 10.33], [2.03, 10.2, 11.0], [4.56, 12.08, 11.32], [7.52, 13.44, 11.86], [7.24, 10.24, 12.5], [3.4, 14.92, 12.73], [3.16, 8.4, 13.57], [9.96, 12.25, 13.57], [4.76, 11.07, 14.4], [5.88, 14.09, 14.63], [8.85, 9.63, 15.23], [5.88, 8.32, 15.84], [8.85, 13.96, 16.07], [2.78, 11.55, 16.9], [6.86, 11.55, 16.9], [4.76, 13.96, 17.73], [1.8, 8.32, 17.97], [4.76, 9.63, 18.57], [9.96, 14.09, 19.17], [8.85, 11.07, 19.4], [5.88, 12.25, 20.24], [7.24, 8.4, 20.24], [7.49, 14.92, 21.07], [3.16, 10.24, 21.3], [3.4, 13.48, 21.9], [8.6, 12.17, 22.51], [6.13, 10.11, 22.74], [8.23, 7.7, 23.57], [4.14, 7.7, 23.57], [2.04, 10.11, 24.4], [4.52, 12.12, 24.63], [7.55, 13.45, 25.24], [7.25, 10.2, 25.89], [3.4, 14.84, 26.04], [3.11, 8.41, 26.96], [10.01, 12.32, 27.2], [4.85, 10.96, 27.74], [5.9, 14.02, 27.81], [8.78, 9.7, 28.62], [5.99, 7.85, 29.54], [8.65, 14.46, 29.5], [4.57, 12.16, 30.64], [7.04, 5.49, 43.44], [2.41, 4.4, 43.18], [5.05, 3.91, 42.3], [8.3, 3.16, 42.05], [2.78, 2.39, 41.59], [6.79, 5.53, 40.95], [0.96, 4.92, 40.18], [3.99, 4.17, 39.72], [6.63, 3.55, 38.99], [1.85, 2.69, 38.72], [5.16, 5.9, 38.05], [8.31, 5.18, 37.66], [2.43, 4.54, 36.79], [5.58, 3.81, 36.39], [8.22, 3.18, 35.72], [4.12, 6.16, 35.41], [6.72, 5.51, 34.69], [1.71, 4.77, 34.3], [3.9, 4.27, 33.17], [7.25, 3.55, 32.98], [1.71, 2.7, 32.43], [5.73, 5.91, 32.03], [8.45, 5.32, 31.23], [1.1, 3.29, 29.92], [6.36, 1.64, 43.44], [1.73, 0.55, 43.18], [4.37, 0.06, 42.3], [10.34, 14.71, 42.05], [4.82, 13.94, 41.59], [6.1, 1.68, 40.95], [0.28, 1.06, 40.18], [3.31, 0.32, 39.72], [8.67, 15.1, 38.99], [3.89, 14.25, 38.72], [4.48, 2.05, 38.05], [7.63, 1.33, 37.66], [1.75, 0.69, 36.79], [7.62, 15.37, 36.39], [10.25, 14.73, 35.71], [3.43, 2.36, 35.4], [6.08, 1.68, 34.68], [0.97, 0.94, 34.3], [3.29, 0.34, 33.46], [9.23, 14.91, 32.88], [3.71, 14.42, 32.28], [5.04, 1.99, 32.16], [7.61, 1.38, 31.28], [3.25, 0.23, 30.92], [8.4, 13.19, 43.44], [3.77, 12.11, 43.18], [6.41, 11.61, 42.3], [9.66, 10.86, 42.05], [4.14, 10.09, 41.59], [8.15, 13.24, 40.95], [2.32, 12.62, 40.18], [5.35, 11.87, 39.72], [7.99, 11.25, 38.99], [3.21, 10.4, 38.72], [6.52, 13.6, 38.05], [9.67, 12.88, 37.66], [3.79, 12.24, 36.79], [6.94, 11.52, 36.39], [9.57, 10.89, 35.72], [5.46, 13.87, 35.42], [8.11, 13.22, 34.74], [3.04, 12.58, 34.28], [5.32, 11.82, 33.51], [8.54, 11.11, 33.05], [3.0, 10.49, 32.53], [6.97, 13.39, 32.24], [9.79, 12.45, 31.23], [7.16, 11.71, 30.08], [7.72, 9.34, 43.44], [3.09, 8.26, 43.18], [5.73, 7.76, 42.3], [8.98, 7.01, 42.05], [3.46, 6.24, 41.59], [7.47, 9.39, 40.95], [1.64, 8.77, 40.18], [4.67, 8.02, 39.72], [7.31, 7.4, 38.99], [2.53, 6.54, 38.72], [5.84, 9.75, 38.05], [8.99, 9.03, 37.66], [3.11, 8.39, 36.79], [6.26, 7.67, 36.39], [8.88, 7.02, 35.7], [4.79, 10.0, 35.44], [7.4, 9.37, 34.71], [2.41, 8.68, 34.4], [4.67, 8.08, 33.36], [7.85, 7.37, 33.04], [2.34, 6.7, 32.57], [6.36, 9.72, 32.01], [9.08, 8.92, 31.45], [3.7, 8.48, 30.84]], "relaxed_positions_A": [[1.76, 0.18, 6.96], [1.97, 7.52, 8.0], [6.0, 2.66, 7.84], [6.0, 5.68, 8.77], [2.9, 4.56, 8.94], [0.72, 2.25, 9.27], [2.8, 0.01, 10.37], [6.89, 0.05, 10.33], [4.75, 2.5, 11.0], [7.29, 4.38, 11.32], [2.07, 5.74, 11.86], [1.8, 2.54, 12.5], [6.13, 7.22, 12.73], [5.88, 0.7, 13.57], [4.52, 4.55, 13.57], [7.49, 3.37, 14.4], [8.6, 6.39, 14.63], [3.4, 1.93, 15.23], [0.43, 0.62, 15.84], [3.4, 6.26, 16.07], [5.5, 3.85, 16.9], [1.42, 3.85, 16.9], [7.49, 6.26, 17.73], [4.52, 0.62, 17.97], [7.49, 1.93, 18.57], [4.52, 6.39, 19.17], [3.4, 3.37, 19.4], [8.6, 4.55, 20.24], [1.8, 0.7, 20.24], [2.04, 7.22, 21.07], [5.88, 2.54, 21.3], [6.13, 5.78, 21.9], [3.16, 4.47, 22.51], [0.68, 2.41, 22.74], [2.78, 0.0, 23.57], [6.86, 0.0, 23.57], [4.76, 2.41, 24.4], [7.22, 4.48, 24.59], [2.02, 5.79, 25.21], [1.75, 2.5, 25.8], [6.07, 7.21, 26.09], [5.92, 0.76, 26.86], [4.47, 4.57, 26.82], [7.42, 3.43, 27.65], [8.48, 6.45, 27.88], [3.3, 1.97, 28.5], [0.76, 0.06, 29.25], [3.04, 5.99, 29.34], [5.36, 3.84, 30.03], [7.21, 7.89, 6.96], [7.42, 15.23, 8.0], [3.28, 10.37, 7.84], [3.28, 13.38, 8.77], [8.34, 12.26, 8.94], [6.16, 9.95, 9.27], [8.24, 7.71, 10.37], [4.16, 7.75, 10.33], [2.03, 10.2, 11.0], [4.56, 12.08, 11.32], [7.52, 13.44, 11.86], [7.24, 10.24, 12.5], [3.4, 14.92, 12.73], [3.16, 8.4, 13.57], [9.96, 12.25, 13.57], [4.76, 11.07, 14.4], [5.88, 14.09, 14.63], [8.85, 9.63, 15.23], [5.88, 8.32, 15.84], [8.85, 13.96, 16.07], [2.78, 11.55, 16.9], [6.86, 11.55, 16.9], [4.76, 13.96, 17.73], [1.8, 8.32, 17.97], [4.76, 9.63, 18.57], [9.96, 14.09, 19.17], [8.85, 11.07, 19.4], [5.88, 12.25, 20.24], [7.24, 8.4, 20.24], [7.49, 14.92, 21.07], [3.16, 10.24, 21.3], [3.4, 13.48, 21.9], [8.6, 12.17, 22.51], [6.13, 10.11, 22.74], [8.23, 7.7, 23.57], [4.14, 7.7, 23.57], [2.04, 10.11, 24.4], [4.52, 12.13, 24.62], [7.56, 13.48, 25.24], [7.25, 10.23, 25.88], [3.41, 14.84, 26.05], [3.13, 8.42, 27.0], [9.99, 12.3, 27.21], [4.82, 11.06, 27.69], [5.92, 14.08, 27.84], [8.74, 9.65, 28.63], [6.06, 7.76, 29.58], [8.66, 14.45, 29.55], [4.56, 12.07, 30.69], [7.06, 5.49, 43.51], [2.43, 4.4, 43.25], [5.07, 3.91, 42.37], [8.32, 3.16, 42.12], [2.8, 2.39, 41.66], [6.81, 5.53, 41.02], [0.98, 4.92, 40.24], [4.01, 4.17, 39.78], [6.65, 3.55, 39.06], [1.87, 2.69, 38.79], [5.18, 5.9, 38.12], [8.33, 5.18, 37.73], [2.45, 4.54, 36.86], [5.6, 3.82, 36.46], [8.23, 3.17, 35.76], [4.13, 6.15, 35.46], [6.74, 5.49, 34.74], [1.71, 4.76, 34.34], [3.89, 4.26, 33.22], [7.27, 3.5, 33.04], [1.71, 2.69, 32.44], [5.77, 5.85, 32.08], [8.46, 5.34, 31.28], [1.18, 3.43, 29.92], [6.38, 1.64, 43.51], [1.75, 0.55, 43.25], [4.39, 0.06, 42.37], [10.37, 14.71, 42.12], [4.85, 13.94, 41.66], [6.13, 1.68, 41.02], [0.3, 1.07, 40.24], [3.33, 0.32, 39.78], [8.69, 15.1, 39.06], [3.91, 14.25, 38.79], [4.5, 2.05, 38.12], [7.65, 1.33, 37.73], [1.77, 0.69, 36.86], [7.65, 15.37, 36.46], [10.27, 14.72, 35.73], [3.45, 2.35, 35.47], [6.09, 1.67, 34.74], [1.01, 0.93, 34.34], [3.35, 0.33, 33.55], [9.25, 14.94, 32.9], [3.72, 14.43, 32.29], [5.06, 1.96, 32.21], [7.61, 1.36, 31.29], [3.18, 0.28, 31.02], [8.42, 13.19, 43.51], [3.8, 12.11, 43.25], [6.43, 11.61, 42.37], [9.69, 10.86, 42.12], [4.17, 10.09, 41.66], [8.17, 13.24, 41.02], [2.34, 12.62, 40.24], [5.37, 11.87, 39.78], [8.01, 11.25, 39.06], [3.23, 10.4, 38.79], [6.54, 13.6, 38.12], [9.7, 12.88, 37.73], [3.81, 12.24, 36.86], [6.97, 11.52, 36.46], [9.58, 10.9, 35.77], [5.48, 13.86, 35.49], [8.12, 13.21, 34.8], [3.06, 12.55, 34.31], [5.37, 11.82, 33.58], [8.54, 11.11, 33.12], [3.01, 10.47, 32.55], [6.97, 13.39, 32.27], [9.79, 12.53, 31.38], [7.16, 11.71, 30.09], [7.74, 9.34, 43.51], [3.12, 8.26, 43.25], [5.75, 7.76, 42.37], [9.01, 7.01, 42.12], [3.49, 6.24, 41.66], [7.49, 9.39, 41.02], [1.66, 8.77, 40.24], [4.69, 8.02, 39.78], [7.33, 7.4, 39.06], [2.55, 6.54, 38.79], [5.86, 9.75, 38.12], [9.01, 9.03, 37.73], [3.13, 8.39, 36.86], [6.28, 7.67, 36.46], [8.89, 7.02, 35.74], [4.81, 10.01, 35.5], [7.42, 9.36, 34.78], [2.4, 8.68, 34.45], [4.74, 8.06, 33.48], [7.87, 7.37, 33.08], [2.35, 6.72, 32.62], [6.4, 9.7, 32.05], [9.09, 8.98, 31.5], [3.88, 8.34, 31.02]], "largest_force_eV_per_A": 0.063}, "notes_on_the_results": {"warnings": ["Th₃Sb₄'s bare levels, and so the dipole, are those of its partly filled plane, and may be far from a real surface's. So may the line-up, where the crystals hardly bond.", "The Fermi level has reached r²SCAN's own conduction band, whose carriers hold it back, so the barriers are less sure. The edges are read just behind the relaxed atoms.", "A negative barrier's size isn't reliable, since the edges were corrected after the charge had settled, and the k-mesh misses the band's extremum. It means that there is little or no barrier, and that the other is about the gap.", "The joined cell has rearranged, moving an atom of Sb in Th₃Sb₄ by 1.9 Å and an atom of Ge in HfGe₂ by 2.7 Å, and another search could end elsewhere."]}, "run_times": ["structure search with the learned potential PET-MAD and D3 (194 atoms): 364 s on 16 vCPUs (AMD EPYC).", "r²SCAN+rVV10 potentials and edges of a bulk crystal in our DFT code (14 atoms): 9 s on 16 vCPUs (AMD EPYC).", "HSE06 band edges of a bulk crystal in our DFT code (14 atoms): 110 s on 16 vCPUs (Intel Xeon).", "r²SCAN+rVV10 relaxation of a slab in our DFT code, 3 runs (96 to 194 atoms): 123 to 2,146 s each on 16 vCPUs (AMD EPYC, Intel Xeon).", "r²SCAN+rVV10 single point of a slab in our DFT code (194 atoms): 435 s on 60 vCPUs (Intel Xeon).", "r²SCAN+rVV10 single point of a slab in our DFT code, 2 runs (96 to 98 atoms): 132 to 261 s each on 16 vCPUs (AMD EPYC, Intel Xeon)."]}